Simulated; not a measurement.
{"material": "Pnnm FeP₂(001) on P31c Si₃N₄(10-10)", "family": "junctions of semiconductors and insulators", "design": {"substrate": "Si3N4 P31c", "film": "FeP2", "fit": 1}, "method": "One abrupt interface between two stoichiometric slabs in vacuum, at 0 K, with the film strained to the substrate. Indices are on the axes of each space group's standard setting. Each crystal was relaxed beforehand in r²SCAN+rVV10 in VASP. The learned potential PET-MAD ranked its faces and endings, and with D3 chose the arrangement, and but for magnetic metals and some other magnets set the film's thinning and inner displacements and each slab's far face, which DFT holds as they are. r²SCAN+rVV10 in our DFT code (PAW, 480 eV, dipole correction) relaxed up to 6 Å on each side of the interface, and the same atoms of each slab alone, for up to three pairs of endings. The values are those of the pair with the highest work of separation less the cost of its two cuts, which is the potential's less what the bare slabs gain in DFT. Band edges are those of the unstrained bulk crystals in HSE06, plus any spin–orbit shift from r²SCAN in VASP, lined up by the atoms' potentials in each slab's middle, and followed to the interface along any field there.", "check_against_measurements": {"summary": "The valence offsets were compared with published measurements on 103 pairs, whatever face was measured, and the conduction offsets on 40, many of them derived from measured gaps. They were 0.91 and 0.93 eV off (root mean square). Half of the valence offsets were within 0.38 eV, but 19 missed by over 1 eV, and the worst by 3.9 eV. Sorted afterwards, those with a face that is said to be made neutral by a partly filled plane, or with a warning of a field, did no better than predicting no change, and those with a gap of over 6 eV were about 1.2 eV off. The work and the dipole are unchecked. About a fifth of the library was added after this comparison: most of its magnets, ordered alloys and semimetals, every crystal of over 24 atoms, and those with Pr, Nd or a noble gas.", "properties": {"valence offset": {"bar": "missed, with a mean error in a change of 0.92 eV, against a bar of 0.35 and 1.76 for predicting no change", "least_change_taken_as_resolved": "0.95 eV"}, "conduction offset": {"bar": "missed, with a mean error in a change of 0.70 eV, against a bar of 0.35 and 1.42 for predicting no change", "least_change_taken_as_resolved": "0.95 eV"}}}, "warnings": ["Only those faces of Si₃N₄ that have small cells were tried, so it may have one of lower energy.", "Nothing tests how far the two crystals would react in time, or whether this interface could be grown. Other faces, endings or oxygen contents can give very different values."], "caution": "Some of these results are doubtful; see the notes after them.", "substrate": {"formula": "Si3N4", "space_group": "P31c", "lattice_lengths_A": [7.744, 7.744, 5.614], "face": "(10-10)", "cells_in_the_ending": 1, "outer_planes_before_relaxing": "Si, SiN at 0.7 Å, N₄ at 1.2 Å, Si at 1.7 Å (the cut goes through a plane of Si₂, and leaves it partly filled, with Si)", "on_the_relaxed_bare_face": "each element's outermost atom lies at a depth of 0.0 Å for Si and 0.1 Å for N", "hse06_gap_eV": 6.14, "r2scan_rvv10_gap_without_spin_orbit_coupling_eV": 5.31, "spin_orbit_coupling_included": false, "bare_ionisation_energy_eV": 6.66, "bare_electron_affinity_eV": 0.52}, "film": {"formula": "FeP2", "space_group": "Pnnm", "lattice_lengths_A": [4.918, 5.621, 2.711], "face": "(001)", "cells_in_the_ending": 1, "outer_planes_before_relaxing": "FeP₂, FeP₂ at 1.4 Å, FeP₂ at 2.7 Å", "on_the_relaxed_bare_face": "each element's outermost atom lies at a depth of 0.0 Å for Fe and 0.0 Å for P", "note": "The lattice lengths are the unstrained crystal's, and the bare levels the strained film's.", "hse06_gap_eV": 1.61, "r2scan_rvv10_gap_without_spin_orbit_coupling_eV": 0.68, "spin_orbit_coupling_included": false, "bare_ionisation_energy_eV": 5.76, "bare_electron_affinity_eV": 4.14}, "fit": "3 cells of FeP₂(001) on 2 of Si₃N₄(10-10), with [010] along [0001], in 86.9 Å² and 321 atoms; the film is strained by +5.0% and −0.1% in the plane and −2.4% along its normal", "values": {"valence_offset_eV": 1.62, "conduction_offset_eV": -2.91, "work_of_separation_J_per_m2": 2.08, "shortest_distance_across_A": 1.74, "interface_dipole_eV": 0.71, "alignment": "straddling (type I), with the lower conduction edge in FeP₂ and the higher valence edge in FeP₂"}, "standard_errors": {"work_of_separation_J_per_m2": 0.11, "valence_offset_eV": 0.32, "conduction_offset_eV": 0.32, "interface_dipole_eV": 1.2, "shortest_distance_across_A": 0.03}, "definitions": {"valence_offset_eV": "The film's valence edge less the substrate's.", "conduction_offset_eV": "The film's conduction edge less the substrate's.", "work_of_separation_J_per_m2": "The energy to part the interface into two relaxed slabs, with the film still strained.", "shortest_distance_across_A": "The shortest distance between an atom of the substrate and one of the film.", "interface_dipole_eV": "How far joining raises the film's levels against the substrate's, from where a common vacuum level puts them.", "standard_errors": "Rough allowances for tied endings, a field in a slab, charge in r²SCAN's bands or a semimetal's gap on the k-mesh. They aren't statistical, and leave out the method's own error."}, "search": ["the learned potential PET-MAD, with D3's dispersion, relaxed 32 placings of 2 pairs of endings, and has a work of separation of 2.04 J/m² for this one", "Si₃N₄ ends, before relaxing and in one cell of its face, in Si, SiN at 0.7 Å, N₄ at 1.2 Å, Si at 1.7 Å (the cut goes through a plane of Si₂, and leaves it partly filled, with Si)", "FeP₂ ends, before relaxing and in one cell of its face, in FeP₂, FeP₂ at 1.4 Å, FeP₂ at 2.7 Å"], "other_endings": ["in the same DFT with Si₃N₄ ending in N₂, Si₂N at 0.5 Å, Si at 1.1 Å, Si at 1.7 Å (the cut goes through a plane of N₄, and leaves it partly filled, with N₂), which ranks 0.01 J/m² behind: valence offset +0.99 eV, conduction offset −3.54 eV, dipole −1.70 eV and work of separation 2.30 J/m², with a bare ionisation energy of 8.44 eV for Si₃N₄ and P–N nearest across (its joined cell's furthest atom, of P, moved 1.22 Å; less sure, for next to no gap in the joined cell, states deep in a bare slab's gap, a rearranged joined cell and a rearranged bare slab)", "another pair of endings ties with the first, in this ranking or in the potential's alone, so its values could have come first"], "bonding": "shortest distance across 1.74 Å (P–N, the film's atom first); contacts within 1.17 times their covalent radii and 0.7 Å of both atoms' shortest: P–N 3.5 per nm² at 1.74–1.84 Å, Fe–Si 3.5 per nm² at 2.10–2.30 Å, Fe–N 2.3 per nm² at 2.24–2.32 Å, P–Si 1.2 per nm² at 2.53 Å", "structure": {"cell_A": [[5.614, 0.0, 0.0], [0.0, 15.488, 0.0], [0.0, 0.0, 56.0]], "symbols": "Si Si N N N N N Si Si Si Si N N N N N N Si Si Si Si N N N N N Si Si Si Si N N N N N Si Si Si Si N N N N N N Si Si Si Si N N N N N Si Si Si Si N N N N N Si Si Si Si N N N N N N Si Si Si Si N N N N N Si Si Si Si N N N N N Si Si Si Si N N N N N N Si Si Si Si N N N N N Si Si Si Si N N N N N Si Si Si Si N N N N N N Si Si Si Si N N N N N Si Si Si Si N N N N N Si Si Si Si N N N N N N Si Si Si Si N N N N N Si Si Fe P P Fe P P Fe P P Fe P P Fe P P Fe P P Fe P P Fe P P Fe P P Fe P P Fe P P Fe P P Fe P P Fe P P Fe P P Fe P P Fe P P Fe P P Fe P P Fe P P Fe P P Fe P P Fe P P Fe P P Fe P P Fe P P Fe P P Fe P P Fe P P Fe P P Fe P P Fe P P Fe P P Fe P P Fe P P Fe P P Fe P P Fe P P Fe P P Fe P P Fe P P Fe P P Fe P P Fe P P Fe P P Fe P P Fe P P Fe P P Fe P P Fe P P Fe P P", "substrate_atoms": 168, "positions_from_the_learned_potential_A": [[5.57, 0.75, 7.34], [2.64, 2.34, 7.96], [1.6, 1.05, 7.48], [4.28, 1.63, 7.81], [2.19, 3.83, 7.61], [0.08, 6.88, 7.83], [2.95, 6.31, 8.19], [1.68, 7.31, 8.44], [4.45, 6.42, 8.95], [4.41, 1.58, 9.63], [2.66, 4.72, 8.93], [4.35, 4.86, 9.63], [2.89, 2.3, 9.78], [1.59, 7.73, 10.11], [4.46, 7.7, 10.12], [0.17, 2.43, 10.12], [1.47, 4.97, 10.24], [5.58, 4.11, 10.55], [1.6, 1.61, 10.64], [1.62, 6.41, 11.19], [4.44, 7.4, 11.8], [0.22, 6.51, 12.21], [3.02, 6.5, 12.19], [5.3, 3.87, 12.29], [1.53, 1.69, 12.36], [4.34, 1.16, 12.67], [5.61, 2.3, 12.94], [5.61, 5.22, 13.32], [2.81, 1.35, 13.49], [2.81, 6.17, 13.87], [1.53, 5.03, 14.14], [4.34, 5.56, 14.45], [2.49, 7.74, 14.52], [0.22, 2.66, 14.62], [3.02, 2.63, 14.64], [1.64, 3.56, 15.06], [4.45, 2.56, 15.64], [4.45, 5.5, 16.18], [2.81, 0.22, 16.21], [4.34, 1.03, 16.45], [3.02, 6.32, 16.74], [1.64, 3.87, 16.76], [4.45, 3.87, 16.76], [0.22, 6.32, 16.78], [1.53, 1.03, 17.06], [5.61, 0.22, 17.31], [1.64, 5.5, 17.34], [1.64, 2.56, 17.88], [4.45, 3.56, 18.46], [0.22, 2.63, 18.87], [3.02, 2.66, 18.89], [5.3, 0.0, 18.99], [1.53, 5.56, 19.07], [4.34, 5.03, 19.37], [5.61, 6.17, 19.64], [5.61, 1.35, 20.03], [2.81, 5.22, 20.19], [2.81, 2.3, 20.58], [1.53, 1.16, 20.85], [4.33, 1.7, 21.12], [2.47, 3.89, 21.24], [0.24, 6.5, 21.33], [3.04, 6.5, 21.32], [1.65, 7.4, 21.75], [4.45, 6.4, 22.3], [4.42, 1.67, 22.84], [2.77, 4.13, 22.92], [4.28, 4.96, 23.26], [2.99, 2.49, 23.37], [1.59, 0.08, 23.42], [4.39, 0.04, 23.37], [0.16, 2.57, 23.4], [1.51, 4.89, 23.88], [5.54, 4.13, 24.12], [1.56, 1.73, 23.9], [1.64, 6.41, 24.67], [4.47, 7.26, 25.07], [0.25, 6.54, 25.67], [2.94, 6.72, 25.81], [5.13, 3.85, 25.78], [1.55, 1.95, 25.61], [4.45, 1.27, 25.75], [0.03, 2.31, 26.42], [2.85, 1.13, 26.33], [5.57, 8.5, 7.34], [2.64, 10.08, 7.96], [1.6, 8.8, 7.48], [4.28, 9.38, 7.81], [2.19, 11.58, 7.61], [0.08, 14.63, 7.83], [2.95, 14.06, 8.19], [1.68, 15.06, 8.44], [4.45, 14.17, 8.95], [4.41, 9.33, 9.63], [2.66, 12.46, 8.93], [4.35, 12.6, 9.63], [2.89, 10.05, 9.78], [1.59, 15.47, 10.11], [4.46, 15.45, 10.12], [0.17, 10.17, 10.12], [1.47, 12.72, 10.24], [5.58, 11.85, 10.55], [1.6, 9.36, 10.64], [1.62, 14.16, 11.19], [4.44, 15.14, 11.8], [0.22, 14.25, 12.21], [3.02, 14.25, 12.19], [5.3, 11.62, 12.29], [1.53, 9.43, 12.36], [4.34, 8.9, 12.67], [5.61, 10.05, 12.94], [5.61, 12.97, 13.32], [2.81, 9.09, 13.49], [2.81, 13.92, 13.87], [1.53, 12.77, 14.14], [4.34, 13.3, 14.45], [2.49, 15.49, 14.52], [0.22, 10.41, 14.62], [3.02, 10.37, 14.64], [1.64, 11.3, 15.06], [4.45, 10.3, 15.64], [4.45, 13.24, 16.18], [2.81, 7.97, 16.21], [4.34, 8.77, 16.45], [3.02, 14.07, 16.74], [1.64, 11.62, 16.76], [4.45, 11.62, 16.76], [0.22, 14.07, 16.78], [1.53, 8.77, 17.06], [5.61, 7.97, 17.31], [1.64, 13.24, 17.34], [1.64, 10.3, 17.88], [4.45, 11.3, 18.46], [0.22, 10.37, 18.87], [3.02, 10.41, 18.89], [5.3, 7.74, 18.99], [1.53, 13.3, 19.07], [4.34, 12.77, 19.37], [5.61, 13.92, 19.64], [5.61, 9.09, 20.03], [2.81, 12.97, 20.19], [2.81, 10.05, 20.58], [1.53, 8.9, 20.85], [4.36, 9.44, 21.16], [2.52, 11.63, 21.28], [0.22, 14.25, 21.33], [3.02, 14.23, 21.35], [1.63, 15.17, 21.75], [4.44, 14.18, 22.33], [4.47, 9.35, 22.88], [2.82, 11.88, 23.0], [4.32, 12.73, 23.34], [3.06, 10.2, 23.42], [1.7, 7.67, 23.46], [4.46, 7.68, 23.41], [0.19, 10.04, 23.71], [1.61, 12.71, 23.97], [5.56, 12.55, 24.59], [1.74, 9.31, 23.95], [1.64, 14.34, 24.64], [4.44, 15.21, 25.06], [0.07, 14.12, 25.36], [2.84, 14.86, 25.74], [5.33, 11.48, 25.95], [1.57, 9.37, 25.71], [4.32, 8.81, 25.77], [5.54, 9.91, 25.44], [2.78, 8.44, 26.52], [2.49, 15.4, 48.66], [0.46, 11.07, 48.66], [4.52, 14.57, 48.66], [5.3, 12.82, 47.52], [1.75, 13.69, 47.56], [3.22, 11.95, 47.56], [2.49, 15.4, 46.14], [0.41, 11.12, 46.16], [4.57, 14.52, 46.17], [5.3, 12.82, 44.86], [1.77, 13.7, 44.87], [3.2, 11.94, 44.87], [2.49, 15.4, 43.55], [0.4, 11.12, 43.55], [4.58, 14.52, 43.55], [5.3, 12.82, 42.23], [1.77, 13.71, 42.23], [3.21, 11.93, 42.23], [2.49, 15.4, 40.91], [0.4, 11.12, 40.9], [4.58, 14.52, 40.9], [5.3, 12.82, 39.58], [1.77, 13.71, 39.58], [3.21, 11.93, 39.58], [2.49, 15.4, 38.26], [0.4, 11.12, 38.26], [4.58, 14.52, 38.26], [5.3, 12.82, 36.94], [1.77, 13.71, 36.94], [3.21, 11.93, 36.94], [2.49, 15.4, 35.61], [0.4, 11.12, 35.61], [4.58, 14.52, 35.61], [5.3, 12.82, 34.29], [1.77, 13.71, 34.29], [3.21, 11.93, 34.29], [2.49, 15.4, 32.97], [0.4, 11.12, 32.96], [4.58, 14.52, 32.97], [5.29, 12.82, 31.69], [1.78, 13.71, 31.63], [3.2, 11.93, 31.66], [2.53, 15.46, 30.38], [0.4, 11.1, 30.41], [4.58, 14.55, 30.47], [5.27, 12.75, 29.12], [1.73, 13.58, 29.02], [3.16, 11.89, 29.0], [2.54, 15.27, 27.92], [0.26, 11.3, 27.65], [4.54, 14.5, 28.15], [2.49, 10.24, 48.66], [0.46, 5.91, 48.66], [4.52, 9.41, 48.66], [5.3, 7.66, 47.52], [1.75, 8.53, 47.56], [3.22, 6.79, 47.56], [2.49, 10.24, 46.14], [0.41, 5.95, 46.16], [4.57, 9.36, 46.17], [5.3, 7.66, 44.86], [1.77, 8.54, 44.87], [3.2, 6.77, 44.87], [2.49, 10.24, 43.55], [0.4, 5.96, 43.55], [4.58, 9.35, 43.55], [5.3, 7.66, 42.23], [1.77, 8.54, 42.23], [3.21, 6.77, 42.23], [2.49, 10.24, 40.91], [0.4, 5.96, 40.9], [4.58, 9.35, 40.9], [5.3, 7.66, 39.58], [1.77, 8.54, 39.58], [3.21, 6.77, 39.58], [2.49, 10.24, 38.26], [0.4, 5.96, 38.26], [4.58, 9.35, 38.26], [5.3, 7.66, 36.94], [1.77, 8.54, 36.94], [3.21, 6.77, 36.94], [2.49, 10.24, 35.61], [0.4, 5.96, 35.61], [4.58, 9.35, 35.61], [5.3, 7.66, 34.29], [1.77, 8.54, 34.29], [3.21, 6.77, 34.29], [2.49, 10.24, 32.97], [0.4, 5.96, 32.96], [4.58, 9.35, 32.97], [5.29, 7.63, 31.65], [1.77, 8.51, 31.68], [3.2, 6.74, 31.65], [2.46, 10.21, 30.38], [0.39, 5.95, 30.28], [4.57, 9.38, 30.41], [5.27, 7.65, 29.01], [1.7, 8.51, 29.01], [3.22, 6.77, 28.99], [2.31, 10.18, 27.8], [0.44, 6.16, 27.43], [4.44, 9.47, 28.11], [2.49, 5.08, 48.66], [0.46, 0.74, 48.66], [4.52, 4.24, 48.66], [5.3, 2.49, 47.52], [1.75, 3.37, 47.56], [3.22, 1.62, 47.56], [2.49, 5.08, 46.14], [0.41, 0.79, 46.16], [4.57, 4.2, 46.17], [5.3, 2.49, 44.86], [1.77, 3.38, 44.87], [3.2, 1.61, 44.87], [2.49, 5.08, 43.55], [0.4, 0.8, 43.55], [4.58, 4.19, 43.55], [5.3, 2.5, 42.23], [1.77, 3.38, 42.23], [3.21, 1.61, 42.23], [2.49, 5.08, 40.91], [0.4, 0.8, 40.9], [4.58, 4.19, 40.9], [5.3, 2.5, 39.58], [1.77, 3.38, 39.58], [3.21, 1.61, 39.58], [2.49, 5.08, 38.26], [0.4, 0.8, 38.26], [4.58, 4.19, 38.26], [5.3, 2.5, 36.94], [1.77, 3.38, 36.94], [3.21, 1.61, 36.94], [2.49, 5.08, 35.61], [0.4, 0.8, 35.61], [4.58, 4.19, 35.61], [5.3, 2.5, 34.29], [1.77, 3.38, 34.29], [3.21, 1.61, 34.29], [2.49, 5.08, 32.97], [0.4, 0.8, 32.96], [4.58, 4.19, 32.97], [5.32, 2.52, 31.61], [1.77, 3.4, 31.6], [3.23, 1.65, 31.63], [2.49, 5.07, 30.27], [0.45, 0.81, 30.39], [4.58, 4.18, 30.22], [5.32, 2.66, 28.7], [1.8, 3.54, 28.71], [3.23, 1.72, 28.81], [2.56, 5.34, 27.54], [0.49, 0.58, 28.16], [4.62, 4.44, 27.33]], "relaxed_positions_A": [[5.57, 0.75, 7.34], [2.64, 2.34, 7.96], [1.6, 1.05, 7.48], [4.28, 1.63, 7.81], [2.19, 3.83, 7.61], [0.08, 6.88, 7.83], [2.95, 6.31, 8.19], [1.68, 7.31, 8.44], [4.45, 6.42, 8.95], [4.41, 1.58, 9.63], [2.66, 4.72, 8.93], [4.35, 4.86, 9.63], [2.89, 2.3, 9.78], [1.59, 7.73, 10.11], [4.46, 7.7, 10.12], [0.17, 2.43, 10.12], [1.47, 4.97, 10.24], [5.58, 4.11, 10.55], [1.6, 1.61, 10.64], [1.62, 6.41, 11.19], [4.44, 7.4, 11.8], [0.22, 6.51, 12.21], [3.02, 6.5, 12.19], [5.3, 3.87, 12.29], [1.53, 1.69, 12.36], [4.34, 1.16, 12.67], [5.61, 2.3, 12.94], [5.61, 5.22, 13.32], [2.81, 1.35, 13.49], [2.81, 6.17, 13.87], [1.53, 5.03, 14.14], [4.34, 5.56, 14.45], [2.49, 7.74, 14.52], [0.22, 2.66, 14.62], [3.02, 2.63, 14.64], [1.64, 3.56, 15.06], [4.45, 2.56, 15.64], [4.45, 5.5, 16.18], [2.81, 0.22, 16.21], [4.34, 1.03, 16.45], [3.02, 6.32, 16.74], [1.64, 3.87, 16.76], [4.45, 3.87, 16.76], [0.22, 6.32, 16.78], [1.53, 1.03, 17.06], [5.61, 0.22, 17.31], [1.64, 5.5, 17.34], [1.64, 2.56, 17.88], [4.45, 3.56, 18.46], [0.22, 2.63, 18.87], [3.02, 2.66, 18.89], [5.3, 0.0, 18.99], [1.53, 5.56, 19.07], [4.34, 5.03, 19.37], [5.61, 6.17, 19.64], [5.61, 1.35, 20.03], [2.81, 5.22, 20.19], [2.81, 2.3, 20.58], [1.53, 1.16, 20.85], [4.34, 1.71, 21.13], [2.48, 3.89, 21.24], [0.22, 6.49, 21.32], [3.05, 6.5, 21.32], [1.65, 7.38, 21.73], [4.45, 6.4, 22.33], [4.42, 1.69, 22.86], [2.76, 4.14, 22.94], [4.28, 4.96, 23.27], [3.0, 2.5, 23.39], [1.6, 0.08, 23.43], [4.41, 0.05, 23.38], [0.17, 2.57, 23.44], [1.51, 4.91, 23.91], [5.55, 4.14, 24.16], [1.58, 1.73, 23.94], [1.61, 6.45, 24.7], [4.43, 7.3, 25.14], [0.22, 6.56, 25.72], [2.9, 6.78, 25.86], [5.18, 3.85, 25.82], [1.57, 1.9, 25.66], [4.49, 1.27, 25.8], [0.06, 2.3, 26.48], [2.88, 1.09, 26.39], [5.57, 8.5, 7.34], [2.64, 10.08, 7.96], [1.6, 8.8, 7.48], [4.28, 9.38, 7.81], [2.19, 11.58, 7.61], [0.08, 14.63, 7.83], [2.95, 14.06, 8.19], [1.68, 15.06, 8.44], [4.45, 14.17, 8.95], [4.41, 9.33, 9.63], [2.66, 12.46, 8.93], [4.35, 12.6, 9.63], [2.89, 10.05, 9.78], [1.59, 15.47, 10.11], [4.46, 15.45, 10.12], [0.17, 10.17, 10.12], [1.47, 12.72, 10.24], [5.58, 11.85, 10.55], [1.6, 9.36, 10.64], [1.62, 14.16, 11.19], [4.44, 15.14, 11.8], [0.22, 14.25, 12.21], [3.02, 14.25, 12.19], [5.3, 11.62, 12.29], [1.53, 9.43, 12.36], [4.34, 8.9, 12.67], [5.61, 10.05, 12.94], [5.61, 12.97, 13.32], [2.81, 9.09, 13.49], [2.81, 13.92, 13.87], [1.53, 12.77, 14.14], [4.34, 13.3, 14.45], [2.49, 15.49, 14.52], [0.22, 10.41, 14.62], [3.02, 10.37, 14.64], [1.64, 11.3, 15.06], [4.45, 10.3, 15.64], [4.45, 13.24, 16.18], [2.81, 7.97, 16.21], [4.34, 8.77, 16.45], [3.02, 14.07, 16.74], [1.64, 11.62, 16.76], [4.45, 11.62, 16.76], [0.22, 14.07, 16.78], [1.53, 8.77, 17.06], [5.61, 7.97, 17.31], [1.64, 13.24, 17.34], [1.64, 10.3, 17.88], [4.45, 11.3, 18.46], [0.22, 10.37, 18.87], [3.02, 10.41, 18.89], [5.3, 7.74, 18.99], [1.53, 13.3, 19.07], [4.34, 12.77, 19.37], [5.61, 13.92, 19.64], [5.61, 9.09, 20.03], [2.81, 12.97, 20.19], [2.81, 10.05, 20.58], [1.53, 8.9, 20.85], [4.34, 9.42, 21.15], [2.53, 11.63, 21.27], [0.21, 14.25, 21.33], [3.02, 14.24, 21.36], [1.63, 15.17, 21.77], [4.44, 14.19, 22.35], [4.42, 9.34, 22.88], [2.81, 11.88, 23.0], [4.32, 12.74, 23.36], [3.0, 10.19, 23.39], [1.67, 7.65, 23.42], [4.44, 7.68, 23.45], [0.12, 10.09, 23.66], [1.61, 12.72, 23.96], [5.58, 12.55, 24.61], [1.65, 9.29, 23.86], [1.67, 14.34, 24.65], [4.47, 15.22, 25.07], [0.11, 14.13, 25.36], [2.88, 14.84, 25.75], [5.38, 11.5, 25.99], [1.46, 9.25, 25.55], [4.26, 8.88, 25.82], [5.52, 9.93, 25.42], [2.67, 8.58, 26.54], [2.65, 15.4, 48.85], [0.62, 11.06, 48.84], [4.68, 14.56, 48.85], [5.46, 12.81, 47.71], [1.91, 13.68, 47.75], [3.38, 11.94, 47.75], [2.65, 15.4, 46.33], [0.57, 11.11, 46.35], [4.73, 14.51, 46.35], [5.46, 12.81, 45.05], [1.93, 13.7, 45.06], [3.37, 11.93, 45.06], [2.65, 15.39, 43.74], [0.56, 11.12, 43.74], [4.74, 14.51, 43.74], [5.46, 12.81, 42.42], [1.93, 13.7, 42.42], [3.37, 11.93, 42.42], [2.65, 15.39, 41.1], [0.56, 11.12, 41.09], [4.74, 14.51, 41.09], [5.46, 12.81, 39.77], [1.93, 13.7, 39.77], [3.37, 11.93, 39.77], [2.65, 15.39, 38.45], [0.56, 11.12, 38.44], [4.74, 14.51, 38.45], [5.46, 12.81, 37.12], [1.93, 13.7, 37.12], [3.37, 11.93, 37.12], [2.65, 15.39, 35.8], [0.56, 11.12, 35.8], [4.74, 14.51, 35.8], [5.46, 12.81, 34.48], [1.93, 13.7, 34.48], [3.37, 11.93, 34.48], [2.65, 15.39, 33.16], [0.56, 11.12, 33.15], [4.74, 14.51, 33.15], [5.46, 12.81, 31.83], [1.94, 13.72, 31.79], [3.37, 11.92, 31.82], [2.72, 15.46, 30.51], [0.57, 11.1, 30.52], [4.76, 14.54, 30.6], [5.43, 12.76, 29.22], [1.89, 13.59, 29.16], [3.35, 11.93, 29.2], [2.63, 15.28, 28.02], [0.43, 11.3, 27.68], [4.62, 14.51, 28.26], [2.65, 10.23, 48.85], [0.62, 5.9, 48.84], [4.68, 9.4, 48.85], [5.46, 7.65, 47.71], [1.91, 8.52, 47.75], [3.38, 6.78, 47.75], [2.65, 10.23, 46.33], [0.57, 5.95, 46.35], [4.73, 9.35, 46.35], [5.46, 7.65, 45.05], [1.93, 8.53, 45.06], [3.37, 6.77, 45.06], [2.65, 10.23, 43.74], [0.56, 5.95, 43.74], [4.74, 9.35, 43.74], [5.46, 7.65, 42.42], [1.93, 8.54, 42.42], [3.37, 6.76, 42.42], [2.65, 10.23, 41.1], [0.56, 5.95, 41.09], [4.74, 9.35, 41.09], [5.46, 7.65, 39.77], [1.93, 8.54, 39.77], [3.37, 6.76, 39.77], [2.65, 10.23, 38.45], [0.56, 5.95, 38.44], [4.74, 9.35, 38.45], [5.46, 7.65, 37.12], [1.93, 8.54, 37.12], [3.37, 6.76, 37.12], [2.65, 10.23, 35.8], [0.56, 5.95, 35.8], [4.74, 9.35, 35.8], [5.46, 7.65, 34.48], [1.93, 8.54, 34.48], [3.37, 6.76, 34.48], [2.65, 10.23, 33.16], [0.56, 5.95, 33.15], [4.74, 9.35, 33.15], [5.45, 7.62, 31.79], [1.92, 8.51, 31.81], [3.37, 6.73, 31.79], [2.64, 10.2, 30.55], [0.53, 5.93, 30.41], [4.71, 9.36, 30.59], [5.41, 7.68, 29.12], [1.87, 8.51, 29.11], [3.36, 6.78, 29.11], [2.62, 10.21, 28.05], [0.5, 6.18, 27.5], [4.63, 9.46, 28.17], [2.65, 5.07, 48.85], [0.62, 0.74, 48.84], [4.68, 4.24, 48.85], [5.46, 2.49, 47.71], [1.91, 3.36, 47.75], [3.38, 1.62, 47.75], [2.65, 5.07, 46.33], [0.57, 0.78, 46.35], [4.73, 4.19, 46.35], [5.46, 2.49, 45.05], [1.93, 3.37, 45.06], [3.37, 1.6, 45.06], [2.65, 5.07, 43.74], [0.56, 0.79, 43.74], [4.74, 4.19, 43.74], [5.46, 2.49, 42.42], [1.93, 3.38, 42.42], [3.37, 1.6, 42.42], [2.65, 5.07, 41.1], [0.56, 0.79, 41.09], [4.74, 4.19, 41.09], [5.46, 2.49, 39.77], [1.93, 3.38, 39.77], [3.37, 1.6, 39.77], [2.65, 5.07, 38.45], [0.56, 0.79, 38.44], [4.74, 4.19, 38.45], [5.46, 2.49, 37.12], [1.93, 3.38, 37.12], [3.37, 1.6, 37.12], [2.65, 5.07, 35.8], [0.56, 0.79, 35.8], [4.74, 4.19, 35.8], [5.46, 2.49, 34.48], [1.93, 3.38, 34.48], [3.37, 1.6, 34.48], [2.65, 5.07, 33.16], [0.56, 0.79, 33.15], [4.74, 4.19, 33.15], [5.46, 2.51, 31.8], [1.92, 3.4, 31.76], [3.39, 1.64, 31.79], [2.62, 5.07, 30.37], [0.62, 0.79, 30.51], [4.72, 4.16, 30.35], [5.44, 2.71, 28.73], [1.9, 3.57, 28.84], [3.34, 1.73, 28.87], [2.65, 5.38, 27.59], [0.58, 0.6, 28.27], [4.72, 4.44, 27.39]], "largest_force_eV_per_A": 0.043}, "notes_on_the_results": {"warnings": ["Alone, the slab of Si₃N₄ has states deep in its gap, as a face that isn't fully reconstructed does. Its bare levels, the dipole and the work may therefore be far from a real surface's, and so may the line-up where the crystals hardly bond.", "Alone, the slab of FeP₂ has states deep in its gap, as a face that isn't fully reconstructed does. Its bare levels, the dipole and the work may therefore be far from a real surface's, and so may the line-up where the crystals hardly bond.", "The joined cell has next to no gap in r²SCAN, so the offsets depend on how the states there are filled."]}, "run_times": ["structure search with the learned potential PET-MAD and D3 (321 atoms): 1,049 s on 16 vCPUs (AMD EPYC).", "r²SCAN+rVV10 potentials and edges of a bulk crystal in our DFT code, 2 runs (6 to 28 atoms): 7 to 8 s each on 16 vCPUs (AMD EPYC).", "HSE06 band edges of a bulk crystal in our DFT code, 2 runs (6 to 28 atoms): 6 to 12 s each on 16 vCPUs (AMD EPYC).", "r²SCAN+rVV10 relaxation of a slab in our DFT code, 7 runs (153 to 321 atoms): 162 to 4,018 s each on 16 vCPUs (Intel Xeon).", "r²SCAN+rVV10 single point of a slab in our DFT code, 5 runs (153 to 321 atoms): 88 to 855 s each on 16 vCPUs (Intel Xeon)."]}